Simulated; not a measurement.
{"series": "Adsorption of NH2 on the hydroxylated (100) faces of Si and Ge", "what_changes": "the share of Ge", "about": "These values are gathered from the members' own records, and the series may have further members that aren't given here. A pair of members is compared in the methods that have both. The methods disagree on it if two put it in opposite orders, each by more than any stated margin, and it's otherwise too close to tell if one is within that margin. Signs are counted likewise. A percentage is null where the mean size is within the margin. Agreement between methods doesn't show that they're right.", "quantities": [{"quantity": "adsorption energy, in eV", "methods_and_checks": ["Plane-wave PAW DFT, with one adsorbate in a periodic slab's cell. A learned potential proposed the poses, r²SCAN+rVV10 relaxed the best, and the other functionals took its lowest structure, which they relaxed again on metals and left as it was elsewhere, so another form may be lower in them. Each value is for the lowest structure found in which the adsorbate stays whole, counted from the clean slab and the free adsorbate, and is negative for binding. A member that reacted in every start, or in effect in its lowest structure, is missing. Reactions weren't searched for and no barrier was calculated, so a member with no remark on a lower product may be only metastable too. Members can also differ in their cell, as each one's coverage shows, and unlike surfaces in their slab's thickness and in how fully they're ended."], "members": [{"member": "Si(100)-(2×1), with one OH and one H on each dimer, and every OH on the same side of the row", "note": "0.8 per nm²; N bonded to the surface's Si at 1.72 Å, with 1 Si–Si bond of the slab opened; counted from a metastable form of the clean slab; on a denser k-mesh than usual; this state may have a partly filled band, so its energy may depend more than usual on the coverage; the search also met a lower product of a reaction, at -2.41 eV in r²SCAN+rVV10; that product may have a partly filled band, so its energy may depend more than usual on the coverage; its class is unchecked against measurements; its own record has a doubt", "r²SCAN+rVV10": -2.02, "rev-vdW-DF2": -2.15, "RPBE-D3": -1.78}, {"member": "Si₀.₅Ge₀.₅(100), with OH on each dimer's Si and H on its Ge, on alternate sides of the row", "note": "0.8 per nm²; N bonded to the surface's Si at 1.72 Å, with 1 Ge–Si bond of the slab opened; the search also met a lower product of a reaction, at -2.32 eV in r²SCAN+rVV10; its class is unchecked against measurements", "r²SCAN+rVV10": -2.14, "rev-vdW-DF2": -2.2, "RPBE-D3": -2.03, "HSE06-D3": -2.14, "ωB97M-V": -2.26}, {"member": "Ge(100)-(2×1), with one OH and one H on each dimer, and every OH on the same side of the row", "note": "0.8 per nm²; N bonded to the surface's Ge at 1.89 Å, hydrogen-bonded, with 1 Ge–Ge bond of the slab opened; the search also met a lower product of a reaction, at -2.32 eV in r²SCAN+rVV10; its class is unchecked against measurements", "r²SCAN+rVV10": -1.6, "rev-vdW-DF2": -1.76, "RPBE-D3": -1.61, "HSE06-D3": -1.62, "ωB97M-V": -1.65}], "agreement": {"margin": 0.05, "all methods": {"on_each_member's_sign": {"agree": 3, "disagree": 0}, "on_each_pair's_order": {"agree": 2, "disagree": 0, "too_close_to_tell": 1}}, "rev-vdW-DF2 against r²SCAN+rVV10": {"on_each_member's_sign": {"agree": 3, "disagree": 0}, "on_each_pair's_order": {"agree": 2, "disagree": 0, "too_close_to_tell": 1}, "mean_difference": -0.117, "mean_absolute_difference_as_percent_of_the_mean_size": 6.1, "mean_absolute_difference_in_changes_between_members_as_percent_of_their_mean_size": 18.5}, "RPBE-D3 against r²SCAN+rVV10": {"on_each_member's_sign": {"agree": 3, "disagree": 0}, "on_each_pair's_order": {"agree": 3, "disagree": 0}, "mean_difference": 0.113, "mean_absolute_difference_as_percent_of_the_mean_size": 6.3, "mean_absolute_difference_in_changes_between_members_as_percent_of_their_mean_size": 46.3}, "HSE06-D3 against r²SCAN+rVV10": {"on_each_member's_sign": {"agree": 2, "disagree": 0}, "on_each_pair's_order": {"agree": 1, "disagree": 0}, "mean_difference": -0.01, "mean_absolute_difference_as_percent_of_the_mean_size": 0.5, "mean_absolute_difference_in_changes_between_members_as_percent_of_their_mean_size": 3.7}, "ωB97M-V against r²SCAN+rVV10": {"on_each_member's_sign": {"agree": 2, "disagree": 0}, "on_each_pair's_order": {"agree": 1, "disagree": 0}, "mean_difference": -0.085, "mean_absolute_difference_as_percent_of_the_mean_size": 4.5, "mean_absolute_difference_in_changes_between_members_as_percent_of_their_mean_size": 13.0}}}]}